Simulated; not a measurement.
{"formula": "La4MnZn", "space_group": "C2/m", "property": "Bader charges", "method": {"name": "r²SCAN, with Bader's analysis of the density", "program": "our DFT code", "known_error": "In our tests on over 100 crystals, our DFT code's and VASP's mean charges of an element differed by 0.01 e in the median, and by about 0.3 e at most, in perchlorates, where our DFT code's match a calculation with all the electrons."}, "notes": ["Sites are numbered by element in the order of the structure's list, and are given only where an element's atoms differ by 0.05 e or more.", "A Bader charge is not an oxidation state: in a salt it's usually smaller, and in an alloy it also counts how the atoms share the space.", "Our own script averages the atoms' charges, and gives any maximum of the density on a bond between two like atoms of a non-metal or metalloid to those atoms.", "Electrons between the atoms, as in an electride, count as an atom's unless the density has a maximum there.", "The remaining notes are on the crystal's structure and ground state.", "r²SCAN can give a metal moments that are too large, or that the real one lacks, and can choose the wrong order."], "caution": "The crystal's structure or ground state is in some doubt; see the notes after the results.", "structure": {"cell": {"a": 17.618, "b": 5.29, "c": 8.584, "beta": 114.7}, "sites": [["La", "4i", 0.0544, 0, 0.7164], ["La", "4i", 0.1865, 0, 0.2636], ["La", "4i", 0.3281, 0, 0.0332], ["La", "4i", 0.4018, 0, 0.5747], ["Mn", "4g", 0, 0.2556, 0], ["Zn", "4i", 0.2061, 0, 0.6403]], "relaxed_in": "r²SCAN", "starting_structure": "a guess, made by putting other elements into a known structure and scaling its cell"}, "values": {"mean_charges_e": {"La": 0.62, "Mn": -0.94, "Zn": -1.56}, "charges_of_unlike_sites_e": {"La1": 0.35, "La2": 0.81, "La3": 0.53, "La4": 0.8}, "mean_basin_volumes_Å3": {"La": 30.7, "Mn": 27.7, "Zn": 31.1}}, "ground_state": {"method": "r²SCAN", "program": "our DFT code", "energy_above_hull_meV_per_atom": 69, "magnetic_order": "antiferromagnetic"}, "notes_on_the_results": {"notes": ["The remaining notes are on the crystal's structure and ground state.", "The crystal's relaxation began in space group C2/c with 12 atoms in the primitive cell, and didn't keep that symmetry.", "The pattern of the opposed spins is in doubt, since the order that was lowest in rougher runs seems to lack a change of structure by which the ground state gained."]}, "run_times": {"this_property": ["Our DFT code, r²SCAN single point with Bader charges (24 atoms, 140 k-points, spin-polarised): 3.5 min on 16 vCPUs (AMD EPYC)."]}}